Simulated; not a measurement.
{"formula": "Ta6RhPd", "space_group": "Pm-3", "property": "Bader charges", "method": {"name": "r²SCAN, with Bader's analysis of the density", "program": "our DFT code", "known_error": "In our tests on over 100 crystals, our DFT code's and VASP's mean charges of an element differed by 0.01 e in the median, and by about 0.3 e at most, in perchlorates, where our DFT code's match a calculation with all the electrons."}, "notes": ["A Bader charge is not an oxidation state: in a salt it's usually smaller, and in an alloy it also counts how the atoms share the space.", "Our own script averages the atoms' charges, and gives any maximum of the density on a bond between two like atoms of a non-metal or metalloid to those atoms.", "Electrons between the atoms, as in an electride, count as an atom's unless the density has a maximum there.", "The values leave out spin–orbit coupling."], "values": {"mean_charges_e": {"Ta": 0.57, "Rh": -1.79, "Pd": -1.62}, "mean_basin_volumes_Å3": {"Ta": 16.0, "Rh": 20.6, "Pd": 19.9}}, "structure": {"cell": {"a": 5.15}, "sites": [["Ta", "6f", 0.2489, 0, 0.5], ["Rh", "1a", 0, 0, 0], ["Pd", "1b", 0.5, 0.5, 0.5]], "relaxed_in": "r²SCAN", "starting_structure": "a guess, made by putting other elements into a known structure and scaling its cell"}, "ground_state": {"method": "r²SCAN", "program": "our DFT code", "energy_above_hull_meV_per_atom": 21, "magnetic_order": "none"}, "run_times": {"this_property": ["Our DFT code, r²SCAN single point with Bader charges (8 atoms, 686 k-points): 26 s on 4 vCPUs (AMD EPYC)."]}}